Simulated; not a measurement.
{"series": "Thermal ALD from Ti(N(CH3)2)3Cp and AlH3(N(CH3)3)", "what_changes": "the film or its face", "about": "These values are gathered from the members' own records, and the series may have further members that aren't given here. A pair of members is compared in the methods that have both. The methods disagree on it if two put it in opposite orders, each by more than any stated margin, and it's otherwise too close to tell if one is within that margin. Signs are counted likewise. A percentage is null where the mean size is within the margin. Agreement between methods doesn't show that they're right.", "quantities": [{"quantity": "the lowest temperature at which one dose of the precursor by itself leaves a C atom a nm² in broken ligands, in K", "methods_and_checks": ["Our own mean-field simulations of thermal ALD on one face of the film, every 25 °C from 50 to 650 °C, with rate constants from plane-wave DFT: rev-vdW-DF2's structures and vibrations, and each functional's single points. Doses are 10 Pa of the precursor for 2 s and 100 Pa of each co-reactant for 10 s. optB88-vdW is close kin to rev-vdW-DF2, and RPBE has no dispersion, which can give a molecule a false barrier to landing. The model has only the film's own surface and buries free carbon only where a quantity says so, so it can miss the decomposition that ends a real window. It assumes that by-products never return, so that an uphill cycle can run, that a dose of Si or B limits itself, and that just one layer of a compound film can react in a cycle, and mixes freely. It also assumes that H and a co-reactant's own species don't crowd the precursor's, though in DFT's layers they do. Many windows rest on that, so a note gives rev-vdW-DF2's value with shared crowding where it differs. Each cycle has its own list of steps, whose choice can change a carbon-bearing precursor's growth hundreds of times, and decide whether there is any. A full layer can jam, since a step's products need their whole size in it, which can give a false lack of growth. Growth can be very sensitive to those sizes: making one residue 7% smaller cut one cycle's a hundredfold, and giving fragments that differ only in H their own sizes, in place of one, moved some onsets by over 200 K, in several functionals alike. Growth counts as the film's where it's near its composition, the precursor doesn't go on depositing with its residues, and no one foreign solid stays favoured, with over one atom a nm² of its foreign elements on the face, through all the doses (in unlimited growth, the precursor's) of the last cycle, or of most of the last ones where they swing. One usually is after some dose, so a real film may be impure. Growth doesn't count as self-limited where a longer dose of the precursor, or of a co-reactant with Al or Zn, was found to raise the deposit steeply, to several layers. All four functionals put every checked deposition from a halide, a carbonyl or RuO4 too far uphill, by about half of its enthalpy's mean size, so a lack of growth, or etching, may be false even where they agree. This model missed our pass mark against published processes (70% of each outcome right, and temperatures within 50 K, better than guessing their median and 75% in order). So did an earlier version, whose cases guided its changes. It ran at its own doses, on flat faces, and is fitted to no case, but wasn't built blind to any. Growth counted, self-limited or not, at any temperature that the paper tried, unless one foreign solid stayed favoured. The figures are rev-vdW-DF2's. Its new cases are too few for a pass. Of 6 processes that grew the metal, it grew it in 3, but all of those are just old cases with one more dose. In 6 that grew an oxide or a nitride, it grew no metal, but nothing else either. For 7 precursors, its temperatures of decomposition were a mean 219 K from the published ones (42% of the absolute temperature; +162 K with its sign), or 120 K (23%; +40 K) if their carbon can become graphite, against 85 K for guessing their median. Many of the published ones are only upper bounds, and one is disputed. On the old cases, which are no test of the changes, it grew the metal in 19 of the 24 that did (RPBE in 4, and rev-vdW-DF2 in 2 if every adsorbate crowds every other), and wrongly in 3 of the 11 that didn't. It was off by 78 K (16%; +58 K) in 18 lowest reported temperatures of growth, against 47 K for guessing, and by 267 K (50%; +255 K) in 8 of decomposition, or 126 K (24%; +37 K) with graphite, against 86 K. Temperatures outside 50 to 650 °C count as those ends, and without graphite 9 of the 15 precursors didn't decompose below 650 °C. Most of the processes that grew the metal burn the ligands of Ru, Rh or Ir, and none confirms the model's growth from a chloride, or of a silicide or an aluminide. The model also missed our pass mark on published processes for Co, Cu, Ni, Pt, W and four nitrides, with no silicide or aluminide among them. They were listed beforehand, but the model was then changed after runs on closely related cycles, and a few weren't calculated. In rev-vdW-DF2 it grew the metal in 13 of 15 that did (7 if every adsorbate crowds every other, and 4 in RPBE), though two of those were only a Cu precursor's own decomposition. The count stayed at 13 until more of nitrogen's steps were added, which made it 14, but that came after these results had been seen, so the gain is no test. It grew the metal in just 2 of 12 more that had been set aside as poorer tests. It grew a conducting nitride in 2 of 10 that did, and only from 450 °C. Of 28 that gave an oxide, another nitride or nothing, it wrongly grew the conductor in 11 (4 with that crowding), and nothing in 14. With O₂ or O₃ as the only co-reactant, all 12 processes of Co, Cu, Ni and W really gave oxides, but it gave the metal in 7. It was off by a mean 122 K (23% of the absolute temperature; +89 K with its sign) in 11 lowest reported temperatures of growth, most of all on the nitrides, against 79 K for guessing their median. In 11 temperatures of decomposition, many only bounds and none on Cu or Ni, it was off by 264 K (51%; +264 K), or 135 K (26%; +84 K) with graphite, against 66 K. Those figures count as 650 °C the 2 that didn't grow below that, and the 7 that didn't decompose (1 with graphite)."], "members": [{"member": "Al₃Ti(110)", "note": "None up to 923 K in RPBE. The precursor's carbon has no sink in the model's main runs, so any that stays shuts the face, and limits the growth by assumption. A lack of deposition by the precursor alone, or a window's upper end, is therefore no sign that it's stable. In the other limit, if its carbon can also become graphite with no barrier, which may be too easy, the precursor alone still stops up to 650 °C in rev-vdW-DF2. Other residues, or fragments that don't reach bare C, can still shut the face, so that is no sign of stability either. Near or below the simulated amounts of N*, DFT's layers rebuild the face or react, so their saturation is unsure, and a real face may go on reacting.", "rev-vdW-DF2": 398.0, "r²SCAN+rVV10": 423.0, "optB88-vdW": 423.0}, {"member": "γ-TiAl(110)", "note": "None up to 923 K in RPBE. Perhaps lower in rev-vdW-DF2 and r²SCAN+rVV10. With shared crowding, 348 K. The precursor's carbon has no sink in the model's main runs, so any that stays shuts the face, and limits the growth by assumption. A lack of deposition by the precursor alone, or a window's upper end, is therefore no sign that it's stable. In the other limit, if its carbon can also become graphite with no barrier, which may be too easy, the precursor alone still stops up to 650 °C in rev-vdW-DF2. Other residues, or fragments that don't reach bare C, can still shut the face, so that is no sign of stability either. Near or below the simulated amounts of C* and N*, DFT's layers rebuild the face or react, so their saturation is unsure, and a real face may go on reacting.", "rev-vdW-DF2": 323.0, "r²SCAN+rVV10": 323.0, "optB88-vdW": 348.0}], "agreement": {"margin": 25.0, "all methods": {"on_each_member's_sign": {"agree": 2, "disagree": 0}, "on_each_pair's_order": {"agree": 1, "disagree": 0}}, "r²SCAN+rVV10 against rev-vdW-DF2": {"on_each_member's_sign": {"agree": 2, "disagree": 0}, "on_each_pair's_order": {"agree": 1, "disagree": 0}, "mean_difference": 12.5, "mean_absolute_difference_as_percent_of_the_mean_size": 3.5, "mean_absolute_difference_in_changes_between_members_as_percent_of_their_mean_size": 33.3}, "optB88-vdW against rev-vdW-DF2": {"on_each_member's_sign": {"agree": 2, "disagree": 0}, "on_each_pair's_order": {"agree": 1, "disagree": 0}, "mean_difference": 25.0, "mean_absolute_difference_as_percent_of_the_mean_size": 6.9, "mean_absolute_difference_in_changes_between_members_as_percent_of_their_mean_size": 0.0}}}, {"quantity": "the width of the film's window of self-limited growth up to 400 °C, in K (25 for each temperature in it)", "methods_and_checks": ["Our own mean-field simulations of thermal ALD on one face of the film, every 25 °C from 50 to 650 °C, with rate constants from plane-wave DFT: rev-vdW-DF2's structures and vibrations, and each functional's single points. Doses are 10 Pa of the precursor for 2 s and 100 Pa of each co-reactant for 10 s. optB88-vdW is close kin to rev-vdW-DF2, and RPBE has no dispersion, which can give a molecule a false barrier to landing. The model has only the film's own surface and buries free carbon only where a quantity says so, so it can miss the decomposition that ends a real window. It assumes that by-products never return, so that an uphill cycle can run, that a dose of Si or B limits itself, and that just one layer of a compound film can react in a cycle, and mixes freely. It also assumes that H and a co-reactant's own species don't crowd the precursor's, though in DFT's layers they do. Many windows rest on that, so a note gives rev-vdW-DF2's value with shared crowding where it differs. Each cycle has its own list of steps, whose choice can change a carbon-bearing precursor's growth hundreds of times, and decide whether there is any. A full layer can jam, since a step's products need their whole size in it, which can give a false lack of growth. Growth can be very sensitive to those sizes: making one residue 7% smaller cut one cycle's a hundredfold, and giving fragments that differ only in H their own sizes, in place of one, moved some onsets by over 200 K, in several functionals alike. Growth counts as the film's where it's near its composition, the precursor doesn't go on depositing with its residues, and no one foreign solid stays favoured, with over one atom a nm² of its foreign elements on the face, through all the doses (in unlimited growth, the precursor's) of the last cycle, or of most of the last ones where they swing. One usually is after some dose, so a real film may be impure. Growth doesn't count as self-limited where a longer dose of the precursor, or of a co-reactant with Al or Zn, was found to raise the deposit steeply, to several layers. All four functionals put every checked deposition from a halide, a carbonyl or RuO4 too far uphill, by about half of its enthalpy's mean size, so a lack of growth, or etching, may be false even where they agree. This model missed our pass mark against published processes (70% of each outcome right, and temperatures within 50 K, better than guessing their median and 75% in order). So did an earlier version, whose cases guided its changes. It ran at its own doses, on flat faces, and is fitted to no case, but wasn't built blind to any. Growth counted, self-limited or not, at any temperature that the paper tried, unless one foreign solid stayed favoured. The figures are rev-vdW-DF2's. Its new cases are too few for a pass. Of 6 processes that grew the metal, it grew it in 3, but all of those are just old cases with one more dose. In 6 that grew an oxide or a nitride, it grew no metal, but nothing else either. For 7 precursors, its temperatures of decomposition were a mean 219 K from the published ones (42% of the absolute temperature; +162 K with its sign), or 120 K (23%; +40 K) if their carbon can become graphite, against 85 K for guessing their median. Many of the published ones are only upper bounds, and one is disputed. On the old cases, which are no test of the changes, it grew the metal in 19 of the 24 that did (RPBE in 4, and rev-vdW-DF2 in 2 if every adsorbate crowds every other), and wrongly in 3 of the 11 that didn't. It was off by 78 K (16%; +58 K) in 18 lowest reported temperatures of growth, against 47 K for guessing, and by 267 K (50%; +255 K) in 8 of decomposition, or 126 K (24%; +37 K) with graphite, against 86 K. Temperatures outside 50 to 650 °C count as those ends, and without graphite 9 of the 15 precursors didn't decompose below 650 °C. Most of the processes that grew the metal burn the ligands of Ru, Rh or Ir, and none confirms the model's growth from a chloride, or of a silicide or an aluminide. The model also missed our pass mark on published processes for Co, Cu, Ni, Pt, W and four nitrides, with no silicide or aluminide among them. They were listed beforehand, but the model was then changed after runs on closely related cycles, and a few weren't calculated. In rev-vdW-DF2 it grew the metal in 13 of 15 that did (7 if every adsorbate crowds every other, and 4 in RPBE), though two of those were only a Cu precursor's own decomposition. The count stayed at 13 until more of nitrogen's steps were added, which made it 14, but that came after these results had been seen, so the gain is no test. It grew the metal in just 2 of 12 more that had been set aside as poorer tests. It grew a conducting nitride in 2 of 10 that did, and only from 450 °C. Of 28 that gave an oxide, another nitride or nothing, it wrongly grew the conductor in 11 (4 with that crowding), and nothing in 14. With O₂ or O₃ as the only co-reactant, all 12 processes of Co, Cu, Ni and W really gave oxides, but it gave the metal in 7. It was off by a mean 122 K (23% of the absolute temperature; +89 K with its sign) in 11 lowest reported temperatures of growth, most of all on the nitrides, against 79 K for guessing their median. In 11 temperatures of decomposition, many only bounds and none on Cu or Ni, it was off by 264 K (51%; +264 K), or 135 K (26%; +84 K) with graphite, against 66 K. Those figures count as 650 °C the 2 that didn't grow below that, and the 7 that didn't decompose (1 with graphite)."], "members": [{"member": "Al₃Ti(110)", "note": "The precursor's carbon has no sink in the model's main runs, so any that stays shuts the face, and limits the growth by assumption. A lack of deposition by the precursor alone, or a window's upper end, is therefore no sign that it's stable. In the other limit, if its carbon can also become graphite with no barrier, which may be too easy, the precursor alone still stops up to 650 °C in rev-vdW-DF2. Other residues, or fragments that don't reach bare C, can still shut the face, so that is no sign of stability either. Near or below the simulated amounts of N*, DFT's layers rebuild the face or react, so their saturation is unsure, and a real face may go on reacting.", "rev-vdW-DF2": 0.0, "r²SCAN+rVV10": 0.0, "optB88-vdW": 0.0, "RPBE": 0.0}, {"member": "γ-TiAl(110)", "note": "The precursor's carbon has no sink in the model's main runs, so any that stays shuts the face, and limits the growth by assumption. A lack of deposition by the precursor alone, or a window's upper end, is therefore no sign that it's stable. In the other limit, if its carbon can also become graphite with no barrier, which may be too easy, the precursor alone still stops up to 650 °C in rev-vdW-DF2. Other residues, or fragments that don't reach bare C, can still shut the face, so that is no sign of stability either. Near or below the simulated amounts of C* and N*, DFT's layers rebuild the face or react, so their saturation is unsure, and a real face may go on reacting.", "rev-vdW-DF2": 0.0, "r²SCAN+rVV10": 0.0, "optB88-vdW": 0.0, "RPBE": 0.0}], "agreement": {"margin": 25.0, "all methods but RPBE": {"on_each_member's_sign": {"agree": 0, "disagree": 0, "too_close_to_tell": 2}, "on_each_pair's_order": {"agree": 0, "disagree": 0, "too_close_to_tell": 1}}, "all methods": {"on_each_member's_sign": {"agree": 0, "disagree": 0, "too_close_to_tell": 2}, "on_each_pair's_order": {"agree": 0, "disagree": 0, "too_close_to_tell": 1}}, "r²SCAN+rVV10 against rev-vdW-DF2": {"on_each_member's_sign": {"agree": 0, "disagree": 0, "too_close_to_tell": 2}, "on_each_pair's_order": {"agree": 0, "disagree": 0, "too_close_to_tell": 1}, "mean_difference": 0.0, "mean_absolute_difference_as_percent_of_the_mean_size": null, "mean_absolute_difference_in_changes_between_members_as_percent_of_their_mean_size": null}, "optB88-vdW against rev-vdW-DF2": {"on_each_member's_sign": {"agree": 0, "disagree": 0, "too_close_to_tell": 2}, "on_each_pair's_order": {"agree": 0, "disagree": 0, "too_close_to_tell": 1}, "mean_difference": 0.0, "mean_absolute_difference_as_percent_of_the_mean_size": null, "mean_absolute_difference_in_changes_between_members_as_percent_of_their_mean_size": null}, "RPBE against rev-vdW-DF2": {"on_each_member's_sign": {"agree": 0, "disagree": 0, "too_close_to_tell": 2}, "on_each_pair's_order": {"agree": 0, "disagree": 0, "too_close_to_tell": 1}, "mean_difference": 0.0, "mean_absolute_difference_as_percent_of_the_mean_size": null, "mean_absolute_difference_in_changes_between_members_as_percent_of_their_mean_size": null}}}]}